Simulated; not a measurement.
{"formula": "FeCm4OS6", "space_group": "P6_3mc", "property": "orbital make-up of the electronic states", "method": {"name": "r²SCAN, with Löwdin's projections of the states", "program": "our DFT code", "known_error": "In our tests on 61 crystals, our DFT code and VASP agreed within 0.05 eV on a centre and 1 point on a share nine times in ten, but another choice of orbitals often changes a share by 10 to 60% of itself, and typically moves a centre by 0.1 eV, or by 0.3 for an early metal's d and 0.7 for a metal's p."}, "notes": ["Our DFT code projects the states on free atoms' orbitals, made orthogonal by Löwdin's method, and our own script averages over energy, so counts and shares are approximate.", "A shell's centre is the mean energy of the middle 80% of its filled states, over all its element's atoms, and its marks are the means around their 10% and 90% points. Its count includes its share of the bonds, so a formally empty shell has one too.", "What a shell has below the lowest energy that is counted, as in the 2s bands of N, O and F, is left out, so its count can be short.", "Energies are from the valence-band top, and states are counted down to −12 eV. A shell may have gaps between its marks, so its centre is a mean and needn't be a level. Weight in a distant band can pull a mark far out, and the centre too.", "In reality the 5f states of Cm are much changed by spin–orbit coupling and by correlation, which are left out, so their figures are only a rough guide.", "The shares of the highest filled and the lowest empty state are means over any states that are degenerate with them. Those within 0.3 eV can differ, since a flatter band nearby can outweigh that state.", "The rest of the states lies in shells that aren't named, such as most elements' outer s, or in no orbital, as between the atoms. Most metals' empty p shells aren't projected on, so their neighbours' counts and shares take in part of that weight.", "The d shell of Cm is wide enough to take in part of the neighbours' states, so its weight in the filled states can be too high.", "The remaining notes are on the crystal's structure and ground state.", "Nearly all the compounds of Cm from which the hull is built are copies of like elements' compounds, so a missing competing phase is likelier than usual.", "r²SCAN can choose the wrong magnetic order, or give one to a crystal that really has none."], "caution": "The crystal's structure or ground state is in some doubt; see the notes after the results.", "structure": {"cell": {"a": 9.222, "c": 6.637}, "sites": [["Fe", "2a", 0, 0, 0], ["Cm", "2b", "1/3", "2/3", 0.2019], ["Cm", "6c", 0.1974, 0.8026, 0.6727], ["O", "2b", "1/3", "2/3", 0.5488], ["S", "6c", 0.1227, 0.8773, 0.2768], ["S", "6c", 0.4683, 0.5317, 0.9512]], "relaxed_in": "r²SCAN", "starting_structure": "a guess, made by putting other elements into another crystal's structure, with its cell estimated from like compounds, by learned potentials and a fit to DFT's volumes"}, "values": {"filled_shells": {"Fe 3d": {"electrons_per_atom": 6.4, "centre_eV": -3.11, "lower_mark_eV": -4.9, "upper_mark_eV": -0.3}, "Cm 6d": {"electrons_per_atom": 1.4, "centre_eV": -3.36, "lower_mark_eV": -5.2, "upper_mark_eV": -1.5}, "Cm 5f": {"electrons_per_atom": 7.1, "centre_eV": -2.89, "lower_mark_eV": -3.5, "upper_mark_eV": -2.1}, "O 2p": {"electrons_per_atom": 4.8, "centre_eV": -4.39, "lower_mark_eV": -5.3, "upper_mark_eV": -2.1}, "S 3p": {"electrons_per_atom": 4.7, "centre_eV": -2.86, "lower_mark_eV": -4.8, "upper_mark_eV": -1.2}}, "shares_within_0.3_eV_of_the_valence_band_top_percent": {"Fe 3d": 82, "S 3p": 9, "Cm 6d": 4, "Cm 5f": 2, "the rest": 3}, "shares_within_0.3_eV_of_the_conduction_band_bottom_percent": {"Fe 3d": 77, "S 3p": 9, "Cm 6d": 8, "Cm 5f": 2, "the rest": 4}, "shares_of_the_highest_filled_state_percent": {"Fe 3d": 79, "S 3p": 13, "Cm 6d": 4, "Cm 5f": 2, "the rest": 2}, "shares_of_the_lowest_empty_state_percent": {"Fe 3d": 79, "S 3p": 7, "Cm 6d": 5, "Cm 5f": 2, "the rest": 6}, "other_spins_edge_below_the_valence_band_top_eV": 0.48, "other_spins_edge_above_the_conduction_band_bottom_eV": 1.27, "top_and_bottom_have_opposite_spins": false}, "ground_state": {"method": "r²SCAN", "program": "our DFT code", "energy_above_hull_meV_per_atom": 40, "magnetic_order": "ferrimagnetic"}, "notes_on_the_results": {"notes": ["The remaining notes are on the crystal's structure and ground state.", "In its magnetic order, a distortion strains the crystal by up to 0.7% and shifts atoms by up to 0.08 Å, which is averaged out in the structure that is given.", "Without a U, the gap in r²SCAN of a compound with moments on an open d shell can be several times too narrow."]}, "run_times": {"this_property": ["Our DFT code, r²SCAN single point with density of states (24 atoms, 80 k-points, 441-point k-mesh for the density of states, spin-polarised): 4.0 min on 16 vCPUs (AMD EPYC)."]}}